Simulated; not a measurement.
{"material": "Fm-3m K₂O(110) on F-43m BP(110)", "family": "junctions of semiconductors and insulators", "design": {"substrate": "BP", "film": "K2O", "fit": 1}, "method": "One abrupt interface between two stoichiometric slabs in vacuum, at 0 K, with the film strained to the substrate. Indices are on the axes of each space group's standard setting. Each crystal was relaxed beforehand in r²SCAN+rVV10 in VASP. The learned potential PET-MAD ranked its faces and endings, and with D3 chose the arrangement, and but for magnetic metals and some other magnets set the film's thinning and inner displacements and each slab's far face, which DFT holds as they are. r²SCAN+rVV10 in our DFT code (PAW, 480 eV, dipole correction) relaxed up to 6 Å on each side of the interface, and the same atoms of each slab alone, for up to three pairs of endings. The values are those of the pair with the highest work of separation less the cost of its two cuts, which is the potential's less what the bare slabs gain in DFT. Band edges are those of the unstrained bulk crystals in HSE06, plus any spin–orbit shift from r²SCAN in VASP, lined up by the atoms' potentials in each slab's middle, and followed to the interface along any field there.", "check_against_measurements": {"summary": "The valence offsets were compared with published measurements on 103 pairs, whatever face was measured, and the conduction offsets on 40, many of them derived from measured gaps. They were 0.91 and 0.93 eV off (root mean square). Half of the valence offsets were within 0.38 eV, but 19 missed by over 1 eV, and the worst by 3.9 eV. Sorted afterwards, those with a face that is said to be made neutral by a partly filled plane, or with a warning of a field, did no better than predicting no change, and those with a gap of over 6 eV were about 1.2 eV off. The work and the dipole are unchecked. About a fifth of the library was added after this comparison: most of its magnets, ordered alloys and semimetals, every crystal of over 24 atoms, and those with Pr, Nd or a noble gas.", "properties": {"valence offset": {"bar": "missed, with a mean error in a change of 0.92 eV, against a bar of 0.35 and 1.76 for predicting no change", "least_change_taken_as_resolved": "0.95 eV"}, "conduction offset": {"bar": "missed, with a mean error in a change of 0.70 eV, against a bar of 0.35 and 1.42 for predicting no change", "least_change_taken_as_resolved": "0.95 eV"}}}, "known_limit": "Our DFT code often warns that a k-mesh, which is shifted off Γ, lacks the crystal's symmetry. For 107 bulk crystals with that warning, the HSE06 gaps were within 0.1 eV of VASP's. Its effect on the slabs is untested.", "warnings": ["Nothing tests how far the two crystals would react in time, or whether this interface could be grown. Other faces, endings or oxygen contents can give very different values."], "caution": "Some of these results are doubtful; see the notes after them.", "substrate": {"formula": "BP", "space_group": "F-43m", "lattice_lengths_A": [4.527, 4.527, 4.527], "face": "(110)", "cells_in_the_ending": 1, "outer_planes_before_relaxing": "BP, BP at 1.6 Å", "on_the_relaxed_bare_face": "each element's outermost atom lies at a depth of 0.0 Å for P and 0.5 Å for B", "hse06_gap_eV": 1.95, "r2scan_rvv10_gap_without_spin_orbit_coupling_eV": 1.38, "spin_orbit_coupling_included": false, "bare_ionisation_energy_eV": 6.09, "bare_electron_affinity_eV": 4.14}, "film": {"formula": "K2O", "space_group": "Fm-3m", "lattice_lengths_A": [6.331, 6.331, 6.331], "face": "(110)", "cells_in_the_ending": 1, "outer_planes_before_relaxing": "K₂O, K₂O at 2.2 Å", "on_the_relaxed_bare_face": "each element's outermost atom lies at a depth of 0.0 Å for K and 0.3 Å for O", "note": "The lattice lengths are the unstrained crystal's, and the bare levels the strained film's.", "hse06_gap_eV": 3.22, "r2scan_rvv10_gap_without_spin_orbit_coupling_eV": 2.21, "spin_orbit_coupling_included": false, "bare_ionisation_energy_eV": 3.22, "bare_electron_affinity_eV": 0.01}, "fit": "1 cell of K₂O(110) on 2 of BP(110), with [1-10] along [001], in 29.0 Å² and 83 atoms; the film is strained by +1.1% and +1.1% in the plane and −0.7% along its normal", "values": {"valence_offset_eV": -2.05, "conduction_offset_eV": -0.78, "work_of_separation_J_per_m2": 0.99, "shortest_distance_across_A": 1.62, "interface_dipole_eV": -4.91, "alignment": "staggered (type II), with the lower conduction edge in K₂O and the higher valence edge in BP"}, "standard_errors": {"valence_offset_eV": 0.08, "conduction_offset_eV": 0.08, "interface_dipole_eV": 0.08}, "definitions": {"valence_offset_eV": "The film's valence edge less the substrate's.", "conduction_offset_eV": "The film's conduction edge less the substrate's.", "work_of_separation_J_per_m2": "The energy to part the interface into two relaxed slabs, with the film still strained.", "shortest_distance_across_A": "The shortest distance between an atom of the substrate and one of the film.", "interface_dipole_eV": "How far joining raises the film's levels against the substrate's, from where a common vacuum level puts them.", "standard_errors": "Rough allowances for tied endings, a field in a slab, charge in r²SCAN's bands or a semimetal's gap on the k-mesh. They aren't statistical, and leave out the method's own error."}, "search": ["the learned potential PET-MAD, with D3's dispersion, relaxed 32 placings, and has a work of separation of 1.39 J/m² for this one", "BP ends, before relaxing and in one cell of its face, in BP, BP at 1.6 Å", "K₂O ends, before relaxing and in one cell of its face, in K₂O, K₂O at 2.2 Å"], "other_endings": [], "bonding": "shortest distance across 1.62 Å (O–P, the film's atom first); contacts within 1.17 times their covalent radii and 0.7 Å of both atoms' shortest: O–P 3.5 per nm² at 1.62 Å, K–B 6.9 per nm² at 2.74 Å, K–P 13.8 per nm² at 3.30–3.36 Å", "structure": {"cell_A": [[0.0, 4.527, 0.0], [-6.402, 0.0, 0.0], [0.0, 0.0, 53.76]], "symbols": "B P B P B P B P B P B P B P B P B P B P B P B P B P B P B P B P B P B P B P B P B P B P B P B P B P B P B P B P K K O K K O K K O K K O K K O K K O K K O K K O K K O", "substrate_atoms": 56, "positions_from_the_learned_potential_A": [[-1.6, 2.03, 6.99], [-3.2, 1.09, 6.52], [-3.2, 0.0, 8.24], [-1.6, 3.43, 8.26], [-1.6, 2.26, 9.87], [-3.2, 1.13, 9.86], [-3.2, 0.0, 11.47], [-1.6, 3.4, 11.47], [-1.6, 2.26, 13.07], [-3.2, 1.13, 13.07], [-3.2, 0.0, 14.67], [-1.6, 3.4, 14.67], [-1.6, 2.26, 16.27], [-3.2, 1.13, 16.27], [-3.2, 0.0, 17.87], [-1.6, 3.4, 17.87], [-1.6, 2.26, 19.47], [-3.2, 1.13, 19.47], [-3.2, 0.0, 21.07], [-1.6, 3.4, 21.07], [-1.6, 2.26, 22.68], [-3.2, 1.14, 22.66], [-3.2, 4.52, 24.24], [-1.6, 3.39, 24.29], [-1.6, 2.26, 25.94], [-3.21, 1.14, 25.86], [-3.24, 4.3, 27.12], [-1.61, 3.49, 27.58], [-4.8, 2.03, 6.99], [-6.4, 1.09, 6.52], [-6.4, 0.0, 8.24], [-4.8, 3.43, 8.26], [-4.8, 2.26, 9.87], [-6.4, 1.13, 9.86], [0.0, 0.0, 11.47], [-4.8, 3.4, 11.47], [-4.8, 2.26, 13.07], [0.0, 1.13, 13.07], [0.0, 0.0, 14.67], [-4.8, 3.4, 14.67], [-4.8, 2.26, 16.27], [0.0, 1.13, 16.27], [0.0, 0.0, 17.87], [-4.8, 3.4, 17.87], [-4.8, 2.26, 19.47], [0.0, 1.13, 19.47], [0.0, 0.0, 21.07], [-4.8, 3.4, 21.07], [-4.8, 2.26, 22.67], [-0.0, 1.14, 22.66], [-0.0, 4.52, 24.24], [-4.8, 3.4, 24.27], [-4.8, 2.25, 25.86], [-6.4, 1.14, 25.86], [-6.38, 4.3, 27.12], [-4.8, 3.35, 27.63], [-0.12, 1.07, 47.24], [-3.12, 1.07, 47.24], [-1.63, 3.33, 46.96], [-3.25, 3.34, 44.93], [-0.01, 3.34, 44.93], [-4.83, 1.07, 45.07], [-0.03, 1.07, 42.73], [-3.23, 1.07, 42.73], [-1.63, 3.34, 42.73], [-3.23, 3.34, 40.51], [-0.03, 3.34, 40.51], [-4.83, 1.07, 40.51], [-0.03, 1.07, 38.29], [-3.23, 1.07, 38.29], [-1.63, 3.34, 38.29], [-3.23, 3.34, 36.06], [-0.03, 3.34, 36.06], [-4.83, 1.07, 36.06], [-0.03, 1.07, 33.89], [-3.22, 1.07, 33.89], [-1.63, 3.33, 33.71], [-3.28, 3.33, 31.67], [-6.36, 3.33, 31.66], [-4.82, 1.06, 31.65], [-6.32, 1.11, 29.48], [-3.27, 1.1, 29.5], [-1.61, 3.01, 29.12]], "relaxed_positions_A": [[-1.6, 2.03, 6.99], [-3.2, 1.09, 6.52], [-3.2, 0.0, 8.24], [-1.6, 3.43, 8.26], [-1.6, 2.26, 9.87], [-3.2, 1.13, 9.86], [-3.2, 0.0, 11.47], [-1.6, 3.4, 11.47], [-1.6, 2.26, 13.07], [-3.2, 1.13, 13.07], [-3.2, 0.0, 14.67], [-1.6, 3.4, 14.67], [-1.6, 2.26, 16.27], [-3.2, 1.13, 16.27], [-3.2, 0.0, 17.87], [-1.6, 3.4, 17.87], [-1.6, 2.26, 19.47], [-3.2, 1.13, 19.47], [-3.2, 0.0, 21.07], [-1.6, 3.4, 21.07], [-1.6, 2.26, 22.69], [-3.2, 1.13, 22.66], [-3.2, 4.53, 24.24], [-1.6, 3.39, 24.31], [-1.6, 2.23, 25.97], [-3.2, 1.12, 25.86], [-3.23, 4.31, 27.17], [-1.6, 3.48, 27.61], [-4.8, 2.03, 6.99], [-6.4, 1.09, 6.52], [-6.4, 0.0, 8.24], [-4.8, 3.43, 8.26], [-4.8, 2.26, 9.87], [-6.4, 1.13, 9.86], [0.0, 0.0, 11.47], [-4.8, 3.4, 11.47], [-4.8, 2.26, 13.07], [0.0, 1.13, 13.07], [0.0, 0.0, 14.67], [-4.8, 3.4, 14.67], [-4.8, 2.26, 16.27], [0.0, 1.13, 16.27], [0.0, 0.0, 17.87], [-4.8, 3.4, 17.87], [-4.8, 2.26, 19.47], [0.0, 1.13, 19.47], [0.0, 0.0, 21.07], [-4.8, 3.4, 21.07], [-4.8, 2.26, 22.68], [-0.0, 1.13, 22.66], [-0.0, 4.53, 24.24], [-4.8, 3.4, 24.29], [-4.8, 2.25, 25.89], [-6.4, 1.12, 25.86], [-6.38, 4.3, 27.16], [-4.8, 3.36, 27.63], [-0.09, 1.07, 47.32], [-3.09, 1.07, 47.33], [-1.6, 3.33, 47.05], [-3.22, 3.34, 45.02], [0.02, 3.34, 45.02], [-4.8, 1.07, 45.15], [-0.0, 1.08, 42.82], [-3.2, 1.08, 42.82], [-1.6, 3.34, 42.82], [-3.2, 3.34, 40.6], [-0.0, 3.34, 40.6], [-4.8, 1.08, 40.6], [-0.0, 1.08, 38.37], [-3.2, 1.08, 38.37], [-1.6, 3.34, 38.37], [-3.2, 3.34, 36.15], [-0.0, 3.34, 36.15], [-4.8, 1.08, 36.15], [-0.02, 1.08, 33.96], [-3.19, 1.08, 33.96], [-1.61, 3.34, 33.86], [-3.26, 3.34, 31.73], [-6.37, 3.34, 31.73], [-4.81, 1.07, 31.79], [-6.32, 1.13, 29.54], [-3.27, 1.13, 29.55], [-1.6, 3.03, 29.17]], "largest_force_eV_per_A": 0.019}, "notes_on_the_results": {"warnings": ["The slab of K₂O carries a field, by which its levels are put 0.53 eV lower at the interface than in its middle. The values are less sure for that.", "The joined cell has next to no gap in r²SCAN, so the offsets depend on how the states there are filled."]}, "run_times": ["structure search with the learned potential PET-MAD and D3 (83 atoms): 247 s on 16 vCPUs (AMD EPYC).", "r²SCAN+rVV10 potentials and edges of a bulk crystal in our DFT code, 2 runs (2 to 3 atoms): 6 to 8 s each on 16 vCPUs (AMD EPYC, Intel Xeon).", "HSE06 band edges of a bulk crystal in our DFT code, 2 runs (2 to 3 atoms): 5 to 7 s each on 16 vCPUs (AMD EPYC, Intel Xeon).", "r²SCAN+rVV10 relaxation of a slab in our DFT code (83 atoms): 826 s on 16 vCPUs (Intel Xeon).", "r²SCAN+rVV10 single point of a slab in our DFT code (83 atoms): 293 s on 16 vCPUs (Intel Xeon).", "r²SCAN+rVV10 relaxation of a slab in our DFT code, 2 runs (27 to 56 atoms): 50 to 77 s each on 16 vCPUs (Intel Xeon).", "r²SCAN+rVV10 single point of a slab in our DFT code, 2 runs (27 to 56 atoms): 20 to 40 s each on 16 vCPUs (Intel Xeon)."]}